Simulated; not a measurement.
{"formula": "BaAg2Al", "space_group": "P6_3/mmc", "property": "Bader charges", "method": {"name": "r²SCAN, with Bader's analysis of the density", "program": "our DFT code", "known_error": "In our tests on over 100 crystals, our DFT code's and VASP's mean charges of an element differed by 0.01 e in the median, and by about 0.3 e at most, in perchlorates, where our DFT code's match a calculation with all the electrons."}, "notes": ["A Bader charge is not an oxidation state: in a salt it's usually smaller, and in an alloy it also counts how the atoms share the space.", "Our own script averages the atoms' charges, and gives any maximum of the density on a bond between two like atoms of a non-metal or metalloid to those atoms.", "Electrons between the atoms, as in an electride, count as an atom's unless the density has a maximum there."], "values": {"mean_charges_e": {"Ba": 1.25, "Ag": -0.97, "Al": 0.7}, "mean_basin_volumes_Å3": {"Ba": 31.2, "Ag": 28.2, "Al": 20.0}}, "structure": {"cell": {"a": 4.621, "c": 11.636}, "sites": [["Ba", "2c", "1/3", "2/3", 0.25], ["Ag", "4f", "1/3", "2/3", 0.5411], ["Al", "2a", 0, 0, 0]], "relaxed_in": "r²SCAN", "starting_structure": "a guess, made by putting other elements into a known structure and scaling its cell"}, "ground_state": {"method": "r²SCAN", "program": "our DFT code", "energy_above_hull_meV_per_atom": 44, "magnetic_order": "none"}, "run_times": {"this_property": ["Our DFT code, r²SCAN single point with Bader charges (8 atoms, 605 k-points): 45 s on 4 vCPUs (Intel Xeon)."]}}